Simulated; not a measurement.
{"reaction": "SiH2Cl2 + CH3CH(CH3)OH → SiH2ClOCH(CH3)2 + HCl", "what": "Protolysis in the gas: the CH3CH(CH3)O of CH3CH(CH3)OH takes the place of Cl on Si, and that leaves with its H.", "about": "One reaction of two uncharged molecules in the gas. The first is a precursor for atomic layer or chemical vapour deposition, a fragment of one or the product of its earlier exchanges, and the other a co-reactant, etchant, by-product or radical that it may meet. Such reactions run where doses overlap, and are only analogues of those on a surface. The reaction was listed by rule, so the same pair may react faster in another way, and its molecules may never have been made. Each is taken as a monomer, though some, such as BH3 and many of Al's, dimerise. Formulas show which atoms are joined, and no multiple bonds.", "method": {"program": "PySCF 2.15.1, in Gaussian basis sets with density fitting. Elements beyond Kr have scalar-relativistic core potentials, and lighter ones no relativity.", "search": "The learned potential OrbMol-v2 searched each molecule's shapes, conformers and spins. It sought the path from random guesses with the bonds half made, and by drawing the free molecules together, and followed each saddle down on both sides. Isomers of one complex are taken to interconvert freely.", "structures": "The lowest few forms of each molecule and the lowest path's saddles were relaxed in ωB97X-D3(BJ), in def2-TZVP with def2-SVP on C and H. So were that path's intermediates, and the reactants' complex and the deepest one where the potential binds them by over 34 kJ/mol, in one whole spin. That functional also gave the harmonic vibrations (by finite differences), the dipoles, the Mayer bond orders and the Hirshfeld charges, whose free atoms are spherical, spin-restricted Hartree–Fock ones.", "energies": "Single points on those structures in def2-TZVPD, with no counterpoise correction. ωB97M-V is the main method, and each molecule has the spin that is lowest in it. Open shells are unrestricted, and so is a singlet saddle, pair's complex or molecule with a partly filled d shell, where ωB97X-D3(BJ) finds that lower. Those states were tested for stability only in that functional, from which the others start. The d⁰ molecules of Cr, Ru and Os were tested too, unless a doubt says otherwise, but are taken as open shells only where all four functionals prefer that by 8 kJ/mol or more, since exact exchange favours it. Other singlet molecules are restricted and untested. r²SCAN has no exact exchange, and usually puts barriers too low. Spin–orbit coupling is left out, but for the levels of free O, OH and halogen atoms, which are from separate first-order PBE0 runs in our DFT code.", "CCSD(T)": "On restricted Hartree–Fock orbitals with a frozen core, in def2-TZVPP, plus MP2's change on going to def2-QZVPP. It isn't extrapolated to a complete basis. Transition metals' outer s and p shells, and the d shells of Ga to Br and In to I, are correlated in these valence bases with no counterpoise correction, which overbinds their saddles and complexes (by up to 26 kJ/mol, or 39%, in a few tests in MP2).", "thermal_terms": "Ideal gases at 1 bar, of rigid rotors with unscaled harmonic vibrations, each in one conformer. The entropy of modes under about 100 cm⁻¹ is damped by Grimme's formula. All the methods share these terms.", "rates": "Transition-state theory from the free reactants over each saddle, with Eckart's tunnelling. That is in series with their meeting, as hard spheres 5 Å across, and with the products' parting, by detailed balance with such a meeting (or for a single product, with its falling apart at kT/h). They're forward rates, in the limit of high pressure, with any complex in a steady state. An error of 10 kJ/mol changes one eightfold at 300 °C. The shared entropies' error can be tenfold too, and isn't in the spread."}, "known_errors": ["Against measurements on small molecules, ωB97M-V missed three of our five marks. Its reaction enthalpies are off by 7 kJ/mol on average (8%) in 27 cases with no transition metal, which passed, and by 20 (24%) in 14 with one, which missed. Its 16 rates of abstraction are off threefold on average, which passed. Its 12 other rates are off twentyfold, and their changes between like cases by 106%, which missed. The worst are its only two of transition metals: Ti(NMe2)4 with NH3 is ten million times too slow, for no known reason, and Fe(CO)4 with H2, which changes spin, 20,000 times too fast. Its 20 activation energies are off by 7 kJ/mol (42%), which missed. In that order CCSD(T), which lacks that Ti case, is off by 6%, 16%, elevenfold, eightfold and 21%. Four more cases have no calculated rate. Nearly all the rates are of silanes and germanes, and none is of Mo, W, Ru, Rh or Ir, nor of an exchange between centres, a silylation, an addition to an oxo or a transfer of O.", "In 47 random cases with a rate, most of them small, a separate search from other random starts gave one over ten times higher in 1 (2%), by 300,000 times, and over ten times lower in 2.", "DFT refines only the potential's lowest saddle for a stage, unless that fails. "], "molecules": {"SiH2Cl2": {"spin": "singlet", "reacting_bonds": ["Si–Cl 2.04 Å, order 1.18"], "charges_e": ["Si +0.35"], "dipole_D": 1.23, "symmetry_number": 2}, "CH3CH(CH3)OH": {"spin": "singlet", "reacting_bonds": ["H–O 0.96 Å, order 0.98"], "dipole_D": 1.7, "symmetry_number": 1}, "SiH2ClOCH(CH3)2": {"spin": "singlet", "reacting_bonds": ["Si–O 1.63 Å, order 1.21"], "charges_e": ["Si +0.40"], "dipole_D": 1.83, "symmetry_number": 1}, "HCl": {"spin": "singlet", "reacting_bonds": ["H–Cl 1.28 Å, order 0.99"], "dipole_D": 1.26, "symmetry_number": 1}}, "reaction_enthalpy_at_298_K_kJ_mol": {"ωB97M-V": -17.8, "PW6B95-D3(BJ)": -15.4, "PBE0-D3(BJ)": -11.6, "r²SCAN-D4": -16.1, "CCSD(T)": -20.2, "range": "8.6 kJ/mol, 53% of their mean size", "signs": "agree"}, "of_which_zero_point_kJ_mol": -9.4, "reaction_entropy_at_298_K_J_mol_K": -23.2, "ωB97M-V_reaction_free_energy_at_1_bar_kJ_mol": {"100 °C": -8.5, "200 °C": -5.4, "300 °C": -2.3, "400 °C": 0.9}, "paths": [{"whole_spin": "singlet", "tries": 176, "path": "The lowest found. A lower one may exist.", "stages": [{"saddle_between": "the reactants' complex and the products' complex, by descents on the potential, whose saddle is like this one", "imaginary_mode_cm-1": "183i", "enthalpy_over_the_free_reactants_at_298_K_kJ_mol": {"ωB97M-V": 24.4, "PW6B95-D3(BJ)": 26.1, "PBE0-D3(BJ)": 21.0, "r²SCAN-D4": 17.8, "CCSD(T)": 30.7, "range": "12.9 kJ/mol, 54% of their mean size", "signs": "agree"}, "of_which_zero_point_kJ_mol": 0.0, "entropy_at_298_K_J_mol_K": -180.8, "parting": ["Si–Cl 2.63 Å, order 0.45", "H–O 1.08 Å, order 0.63"], "forming": ["Si–O 1.76 Å, order 0.81", "H–Cl 1.73 Å, order 0.37"], "charge_on_the_first_reactants_atoms_e": -0.26, "structure_Å": "Cl 0.00 0.00 0.00; Si 0.32 1.00 -2.41; H -0.46 -0.16 -2.83; H 1.73 0.93 -2.05; Cl 0.38 2.17 -4.15; C -1.55 4.05 -0.37; H -1.43 3.63 0.64; H -1.50 5.15 -0.29; H -2.55 3.78 -0.76; C -0.46 3.56 -1.30; H -0.61 3.96 -2.32; C 0.95 3.85 -0.81; H 1.70 3.50 -1.54; H 1.13 3.36 0.16; H 1.08 4.93 -0.69; O -0.65 2.11 -1.45; H -0.61 1.52 -0.55"}]}], "rates": {"°C": [100, 200, 300, 400], "log10_rate_constant_cm3_per_molecule_and_s": {"ωB97M-V": [-19.3, -18.5, -17.9, -17.5], "PW6B95-D3(BJ)": [-19.6, -18.7, -18.1, -17.7], "PBE0-D3(BJ)": [-18.9, -18.1, -17.6, -17.3], "r²SCAN-D4": [-18.4, -17.8, -17.3, -17.0], "CCSD(T)": [-20.2, -19.2, -18.5, -18.0], "range": [1.8, 1.4, 1.2, 1.0]}, "ωB97M-V_log10_chance_per_collision": [-9.9, -9.1, -8.6, -8.2], "ωB97M-V_limited_at_300_°C_by": "a saddle", "ωB97M-V_tunnelling_factor_at_the_highest_saddle": [1.0, 1.0, 1.0, 1.0]}, "run_times": ["search over shapes, conformers and spins, with the learned potential OrbMol-v2, 4 runs (2 to 15 atoms): 10 to 54 s each on 4 vCPUs (AMD EPYC, Intel Xeon).", "ωB97X-D3(BJ) relaxations and vibrations, and single points in four functionals, in PySCF, 3 runs (2 to 12 atoms): 8 to 201 s each on 4 vCPUs (AMD EPYC).", "ωB97X-D3(BJ) relaxations and vibrations, and single points in four functionals, in PySCF (15 atoms): 489 s on 8 vCPUs (AMD EPYC).", "search for a reaction's path, with the learned potential OrbMol-v2, 2 runs (17 atoms): 278 to 640 s each on 16 vCPUs (AMD EPYC, Intel Xeon).", "ωB97X-D3(BJ) saddle search and vibrations, and single points in four functionals, in PySCF (17 atoms): 757 s on 8 vCPUs (AMD EPYC).", "CCSD(T) in a triple-zeta basis, and MP2 in that and a quadruple-zeta one, in PySCF, 2 runs (15 to 17 atoms): 1,061 to 3,614 s each on 16 vCPUs (AMD EPYC, Intel Xeon).", "CCSD(T) in a triple-zeta basis, and MP2 in that and a quadruple-zeta one, in PySCF, 2 runs (2 to 5 atoms): 4 to 63 s each on 4 vCPUs (AMD EPYC).", "CCSD(T) in a triple-zeta basis, and MP2 in that and a quadruple-zeta one, in PySCF (12 atoms): 253 s on 8 vCPUs (Intel Xeon)."]}